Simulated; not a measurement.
{"series": "Core-level shifts of the host's atoms around native defects in rhombohedral LaAlO₃", "what_changes": "the defect, its site and its charge", "about": "These values are gathered from the members' own records, and the series may have further members that aren't given here. A pair of members is compared in the methods that have both. The methods disagree on it if two put it in opposite orders, each by more than any stated margin, and it's otherwise too close to tell if one is within that margin. Signs are counted likewise. A percentage is null where the mean size is within the margin. Agreement between methods doesn't show that they're right.", "quantities": [{"quantity": "the O 1s shift of any O that is bonded to H, or else of the defect's own O, or else of the one whose bonds it changes most, or if our count of bonds finds none, of the one within 5.5 Å that has the largest initial-state shift, against its own site in the perfect crystal (or, if it's on none, the mean of the sites), in eV", "methods_and_checks": ["Each is a ΔSCF shift in VASP, with a whole core hole, on r²SCAN's structure in a cell of 160 sites, and is positive for a higher binding energy. A small v is a vacancy. This method missed its lab check: r²SCAN's shifts of hosts' atoms were a mean 56% off those measured for the same bonds at surfaces, at interfaces and in films, mostly too large at charged defects and too small at neutral ones, and its shifts of guests were 89% off. That of Si–H in silicon had the wrong sign, and no metal's line was checked."], "members": [{"member": "v_Al(-3)", "note": "The O is on or near a site of its own, 2.1 Å from the nearest part of the defect, and has 1 Al at 1.81 Å and 4 La at 2.39 to 2.73 Å.", "r²SCAN": -1.2, "HSE06": -1.21, "PBEsol": -1.13}, {"member": "v_Al–v_O(-1)", "note": "The O is on or near a site of its own, 2.0 Å from the nearest part of the defect, and has 1 Al at 1.83 Å and 4 La at 2.39 to 2.76 Å.", "r²SCAN": -1.02, "HSE06": -1.02, "PBEsol": -0.96}, {"member": "v_Al–v_O(-3)", "note": "The O is on or near a site of its own, 2.0 Å from the nearest part of the defect, and has 1 Al at 1.81 Å and 4 La at 2.40 to 2.70 Å.", "r²SCAN": -1.22, "HSE06": -1.23, "PBEsol": -1.15}, {"member": "v_La(-3)", "note": "The O is on or near a site of its own, 2.7 Å from the nearest part of the defect, and has 2 Al at 1.86 to 1.87 Å and 3 La at 2.59 to 2.66 Å.", "r²SCAN": -0.59, "HSE06": -0.62, "PBEsol": -0.57}, {"member": "v_La–v_O(-1)", "note": "The O is on or near a site of its own, 2.7 Å from the nearest part of the defect, and has 2 Al at 1.86 Å and 3 La at 2.54 to 2.65 Å.", "r²SCAN": -0.33, "HSE06": -0.35, "PBEsol": -0.32}, {"member": "v_O(+2)", "note": "The O is on or near a site of its own, 3.8 Å from the nearest part of the defect, and has 2 Al at 1.77 to 1.89 Å and 4 La at 2.58 to 2.87 Å. It was chosen for its initial-state shift.", "r²SCAN": 0.67, "HSE06": 0.68, "PBEsol": 0.62}, {"member": "v_O(0)", "note": "The O is on or near a site of its own, 2.7 Å from the nearest part of the defect, and has 2 Al at 1.90 to 1.92 Å and 4 La at 2.55 to 2.80 Å. It was chosen for its initial-state shift.", "r²SCAN": 0.02, "HSE06": 0.01, "PBEsol": 0.04}, {"member": "v_O–v_O(+2)", "note": "The O is on or near a site of its own, 2.6 Å from the nearest part of the defect, and has 2 Al at 1.83 to 1.93 Å and 4 La at 2.60 to 2.84 Å. It was chosen for its initial-state shift.", "r²SCAN": 0.41, "HSE06": 0.41, "PBEsol": 0.39}, {"member": "v_O–v_O(0)", "note": "The O is on or near a site of its own, 2.7 Å from the nearest part of the defect, and has 2 Al at 1.89 to 1.92 Å and 4 La at 2.57 to 2.79 Å. It was chosen for its initial-state shift.", "r²SCAN": 0.02, "HSE06": 0.0, "PBEsol": 0.04}], "agreement": {"margin": 0.1, "all methods": {"on_each_member's_sign": {"agree": 7, "disagree": 0, "too_close_to_tell": 2}, "on_each_pair's_order": {"agree": 34, "disagree": 0, "too_close_to_tell": 2}}, "HSE06 against r²SCAN": {"on_each_member's_sign": {"agree": 7, "disagree": 0, "too_close_to_tell": 2}, "on_each_pair's_order": {"agree": 34, "disagree": 0, "too_close_to_tell": 2}, "mean_difference": -0.01, "mean_absolute_difference_as_percent_of_the_mean_size": 2.0, "mean_absolute_difference_in_changes_between_members_as_percent_of_their_mean_size": 1.7}, "PBEsol against r²SCAN": {"on_each_member's_sign": {"agree": 7, "disagree": 0, "too_close_to_tell": 2}, "on_each_pair's_order": {"agree": 34, "disagree": 0, "too_close_to_tell": 2}, "mean_difference": 0.0222, "mean_absolute_difference_as_percent_of_the_mean_size": 6.2, "mean_absolute_difference_in_changes_between_members_as_percent_of_their_mean_size": 5.6}}}, {"quantity": "the Al 2p shift of the defect's own Al, or else of the one whose bonds it changes most, or if our count of bonds finds none, of the one within 5.5 Å that has the largest initial-state shift, against its own site in the perfect crystal (or, if it's on none, the mean of the sites), in eV", "methods_and_checks": ["Each is a ΔSCF shift in VASP, with a whole core hole, on r²SCAN's structure in a cell of 160 sites, and is positive for a higher binding energy. A small v is a vacancy. This method missed its lab check: r²SCAN's shifts of hosts' atoms were a mean 56% off those measured for the same bonds at surfaces, at interfaces and in films, mostly too large at charged defects and too small at neutral ones, and its shifts of guests were 89% off. That of Si–H in silicon had the wrong sign, and no metal's line was checked. In our tests on a few gas molecules, the frozen core of this PAW file for Al put two Al 2p shifts a mean 0.15 eV (12%) off all-electron ΔSCF's in PySCF."], "members": [{"member": "v_Al(-3)", "note": "The Al is on or near a site of its own, 3.8 Å from the nearest part of the defect, and has 6 O at 1.81 to 1.92 Å. It was chosen for its initial-state shift.", "r²SCAN": -0.6, "HSE06": -0.61, "PBEsol": -0.58}, {"member": "v_Al–v_O(-1)", "note": "The Al is on or near a site of its own, 2.1 Å from the nearest part of the defect, and has 5 O at 1.77 to 1.87 Å. Another Al shifts the other way, by -0.44 eV in r²SCAN.", "r²SCAN": 0.11, "HSE06": 0.16, "PBEsol": 0.12}, {"member": "v_Al–v_O(-3)", "note": "The Al is on or near a site of its own, 1.9 Å from the nearest part of the defect, and has 5 O at 1.91 to 1.92 Å.", "r²SCAN": -1.11, "HSE06": -1.12, "PBEsol": -0.95}, {"member": "v_La(-3)", "note": "The Al is on or near a site of its own, 3.2 Å from the nearest part of the defect, and has 6 O at 1.86 to 1.94 Å. It was chosen for its initial-state shift.", "r²SCAN": -0.3, "HSE06": -0.32, "PBEsol": -0.29}, {"member": "v_La–v_O(-1)", "note": "The Al is on or near a site of its own, 2.1 Å from the nearest part of the defect, and has 5 O at 1.78 to 1.88 Å. Another Al shifts the other way, by -0.13 eV in r²SCAN.", "r²SCAN": 0.01, "HSE06": 0.04, "PBEsol": 0.03}, {"member": "v_O(+2)", "note": "The Al is on or near a site of its own, 2.1 Å from the nearest part of the defect, and has 5 O at 1.77 to 1.86 Å.", "r²SCAN": 0.26, "HSE06": 0.3, "PBEsol": 0.27}, {"member": "v_O(0)", "note": "The Al is on or near a site of its own, 1.9 Å from the nearest part of the defect, and has 5 O at 1.88 to 1.90 Å.", "r²SCAN": -0.46, "HSE06": -0.44, "PBEsol": -0.37}, {"member": "v_O–v_O(+2)", "note": "The Al is on or near a site of its own, 1.9 Å from the nearest part of the defect, and has 4 O at 1.83 to 1.91 Å.", "r²SCAN": -0.65, "HSE06": -0.57, "PBEsol": -0.45}, {"member": "v_O–v_O(0)", "note": "The Al is on or near a site of its own, 1.9 Å from the nearest part of the defect, and has 4 O at 1.90 to 1.91 Å.", "r²SCAN": -1.07, "HSE06": -1.01, "PBEsol": -0.88}], "agreement": {"margin": 0.1, "all methods": {"on_each_member's_sign": {"agree": 8, "disagree": 0, "too_close_to_tell": 1}, "on_each_pair's_order": {"agree": 31, "disagree": 0, "too_close_to_tell": 5}}, "HSE06 against r²SCAN": {"on_each_member's_sign": {"agree": 8, "disagree": 0, "too_close_to_tell": 1}, "on_each_pair's_order": {"agree": 33, "disagree": 0, "too_close_to_tell": 3}, "mean_difference": 0.0267, "mean_absolute_difference_as_percent_of_the_mean_size": 7.0, "mean_absolute_difference_in_changes_between_members_as_percent_of_their_mean_size": 7.0}, "PBEsol against r²SCAN": {"on_each_member's_sign": {"agree": 8, "disagree": 0, "too_close_to_tell": 1}, "on_each_pair's_order": {"agree": 31, "disagree": 0, "too_close_to_tell": 5}, "mean_difference": 0.0789, "mean_absolute_difference_as_percent_of_the_mean_size": 15.5, "mean_absolute_difference_in_changes_between_members_as_percent_of_their_mean_size": 15.7}}}]}